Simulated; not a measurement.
{"formula": "Ac3AsS5Cl2", "space_group": "Cc", "property": "Bader charges", "method": {"name": "r²SCAN+rVV10, with Bader's analysis of the density", "program": "our DFT code", "known_error": "In our tests on over 100 crystals, our DFT code's and VASP's mean charges of an element differed by 0.01 e in the median, and by about 0.3 e at most, in perchlorates, where our DFT code's match a calculation with all the electrons."}, "notes": ["Sites are numbered by element in the order of the structure's list, and are given only where an element's atoms differ by 0.05 e or more.", "A Bader charge is not an oxidation state: in a salt it's usually smaller, and in an alloy it also counts how the atoms share the space.", "Our own script averages the atoms' charges, and gives any maximum of the density on a bond between two like atoms of a non-metal or metalloid to those atoms.", "The values leave out spin–orbit coupling.", "The remaining notes are on the crystal's structure and ground state.", "The gap in r²SCAN+rVV10 is typically 20 to 30% too narrow, by our tests."], "values": {"mean_charges_e": {"Ac": 2.14, "As": 0.8, "S": -1.13, "Cl": -0.8}, "charges_of_unlike_sites_e": {"Ac1": 2.1, "Ac2": 2.16, "Ac3": 2.17, "S1": -0.99, "S2": -1.33, "S3": -1.33, "S4": -0.99, "S5": -0.99}, "mean_basin_volumes_Å3": {"Ac": 23.9, "As": 19.4, "S": 28.9, "Cl": 31.2}}, "structure": {"cell": {"a": 22.775, "b": 7.232, "c": 7.334, "beta": 99.18}, "sites": [["Ac", "4a", 0, 0.204, 0], ["Ac", "4a", 0.1525, 0.2115, 0.6493], ["Ac", "4a", 0.299, 0.213, 0.1441], ["As", "4a", 0.4522, 0.1916, 0.953], ["S", "4a", 0.0285, 0.4187, 0.6632], ["S", "4a", 0.0728, 0.0541, 0.3284], ["S", "4a", 0.229, 0.0508, 0.4006], ["S", "4a", 0.387, 0.0408, 0.4771], ["S", "4a", 0.4178, 0.414, 0.129], ["Cl", "4a", 0.1581, 0.3828, 0.0268], ["Cl", "4a", 0.2821, 0.3958, 0.7697]], "relaxed_in": "r²SCAN+rVV10", "starting_structure": "a guess, made by putting other elements into another crystal's structure, and relaxing or resizing it with learned potentials"}, "ground_state": {"method": "r²SCAN+rVV10", "program": "our DFT code", "energy_above_hull_meV_per_atom": 0, "magnetic_order": "none"}, "run_times": {"this_property": ["Our DFT code, r²SCAN+rVV10 single point with Bader charges (22 atoms, 75 k-points): 26 s on 16 vCPUs (AMD EPYC)."]}}